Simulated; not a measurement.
{"material": "amorphous Si₉₀Ta₁₀ oxynitride with 40% N", "family": "silicate, aluminate and oxynitride glasses", "design": {"Al": 0, "Mg": 0, "Sr": 0, "La": 0, "Y": 0, "Sc": 0, "Ta": 10, "Ti": 0, "nitrogen": 40}, "nominal_atomic_percent": {"Si": 33.23, "Ta": 3.69, "O": 37.85, "N": 25.23}, "method": "One small cell of this glass, which a learned potential quenched from the melt. r²SCAN in the DFT code relaxed the atoms without spin, in a cell whose volume the potential had set, and HSE06 was run on the result. A gap lies between a cell's highest filled and lowest empty levels at Γ, so tail and defect states count. The formation energy is from the elements' crystals and O₂ and N₂ molecules, with no correction. The quench is many orders of magnitude faster than any real melt's, and the glass has no hydrogen or pores, so a deposited film may be denser or lighter. This composition may crystallise, unmix or lose nitrogen when it is really melted.", "check_against_measurements": "None of these values has been checked against measurements.", "atoms_in_the_cell": {"N": 21, "O": 32, "Si": 28, "Ta": 3}, "shows_crystalline_order": false, "formation_energy_ev_per_atom": -2.043, "r2scan_gap_ev": 2.155, "hse06_gap_ev": 3.074, "relaxation": {"converged": true, "steps": 7, "energy_change_ev": -0.243, "largest_force_left_ev_per_angstrom": 0.035}, "structure_from_the_learned_potential": {"cubic_cell_side_angstrom": 10.324, "positions_angstrom": {"N": [[6.004, 9.806, 4.305], [4.505, 7.034, 3.47], [2.115, 0.868, 6.466], [8.592, 10.136, 3.323], [6.653, 0.271, 1.62], [8.012, 6.709, 10.157], [3.063, 9.196, 4.813], [0.225, 6.605, 1.366], [0.344, 7.651, 9.349], [1.779, 6.374, 3.935], [2.907, 5.607, 1.552], [5.575, 7.887, 1.032], [0.579, 5.937, 6.734], [1.862, 3.445, 7.342], [1.174, 8.253, 6.394], [7.294, 7.504, 3.373], [6.961, 2.777, 6.633], [7.6, 5.481, 5.499], [4.62, 10.214, 10.081], [4.224, 2.738, 5.663], [2.654, 6.738, 8.577]], "O": [[0.565, 9.99, 4.564], [8.127, 8.333, 5.484], [6.899, 1.508, 9.559], [2.882, 1.481, 8.984], [0.118, 4.407, 2.977], [10.26, 4.962, 8.965], [4.543, 3.342, 8.166], [0.006, 1.796, 3.06], [6.21, 3.444, 3.379], [2.799, 8.324, 0.686], [2.154, 2.999, 2.001], [7.42, 4.826, 8.226], [4.52, 7.308, 6.474], [6.106, 5.567, 1.937], [9.186, 2.977, 9.617], [2.628, 3.936, 9.92], [7.436, 3.863, 0.857], [4.19, 9.72, 2.341], [8.984, 8.759, 1.14], [3.535, 9.128, 8.026], [9.065, 0.786, 0.528], [4.59, 1.646, 3.254], [5.089, 0.883, 7.553], [9.777, 6.73, 4.258], [7.034, 9.216, 9.566], [4.73, 3.504, 1.131], [9.33, 3.591, 6.822], [9.046, 1.397, 5.377], [1.662, 3.013, 4.646], [8.872, 1.084, 7.981], [5.432, 7.211, 8.846], [3.828, 4.395, 3.684]], "Si": [[4.257, 9.001, 0.916], [7.533, 9.078, 4.131], [1.014, 3.046, 3.16], [0.441, 4.415, 7.481], [9.498, 7.508, 0.284], [5.271, 2.422, 6.996], [3.285, 5.874, 3.233], [0.382, 6.009, 2.948], [6.264, 0.194, 10.256], [8.35, 10.16, 1.649], [7.644, 4.392, 6.665], [2.433, 2.408, 5.966], [5.912, 7.037, 2.477], [0.893, 6.884, 5.351], [3.917, 0.298, 8.554], [1.099, 7.267, 7.839], [6.142, 3.992, 1.825], [9.778, 0.702, 4.117], [5.425, 0.307, 2.887], [8.52, 2.021, 6.724], [6.556, 7.683, 9.948], [4.73, 3.059, 4.057], [1.754, 9.789, 5.674], [3.153, 3.958, 1.13], [4.062, 7.565, 8.018], [8.103, 6.814, 4.763], [2.977, 3.069, 8.607], [8.535, 1.535, 9.536]], "Ta": [[8.439, 4.751, 9.767], [1.943, 6.776, 0.169], [4.607, 8.392, 4.889]]}}, "structure_relaxed_by_dft": {"cubic_cell_side_angstrom": 10.324, "positions_angstrom": {"N": [[5.998, 9.849, 4.308], [4.495, 7.026, 3.467], [2.018, 0.904, 6.355], [8.597, 10.148, 3.325], [6.634, 0.262, 1.624], [7.995, 6.699, 10.117], [3.142, 9.199, 4.88], [0.189, 6.593, 1.337], [0.339, 7.646, 9.354], [1.765, 6.367, 3.942], [2.854, 5.597, 1.549], [5.606, 7.925, 1.061], [0.557, 5.933, 6.739], [1.874, 3.46, 7.343], [1.145, 8.262, 6.366], [7.248, 7.52, 3.437], [6.985, 2.756, 6.632], [7.608, 5.531, 5.597], [4.63, 10.201, 10.078], [4.233, 2.727, 5.647], [2.608, 6.785, 8.559]], "O": [[0.624, 9.92, 4.445], [8.16, 8.374, 5.489], [6.906, 1.503, 9.569], [2.903, 1.47, 8.949], [0.13, 4.407, 2.93], [10.247, 4.949, 8.963], [4.553, 3.323, 8.151], [0.026, 1.805, 3.083], [6.217, 3.471, 3.393], [2.828, 8.297, 0.678], [2.156, 2.968, 1.988], [7.41, 4.761, 8.276], [4.55, 7.299, 6.501], [6.127, 5.581, 1.932], [9.196, 2.951, 9.609], [2.636, 3.933, 9.912], [7.417, 3.824, 0.855], [4.154, 9.751, 2.352], [8.915, 8.725, 1.176], [3.525, 9.149, 8.005], [9.067, 0.755, 0.534], [4.565, 1.685, 3.227], [5.095, 0.87, 7.533], [9.771, 6.699, 4.259], [7.059, 9.226, 9.57], [4.723, 3.523, 1.155], [9.322, 3.579, 6.839], [9.13, 1.341, 5.412], [1.67, 3.105, 4.639], [8.884, 1.048, 7.998], [5.387, 7.256, 8.893], [3.826, 4.404, 3.653]], "Si": [[4.27, 9.015, 0.941], [7.517, 9.113, 4.147], [1.032, 3.056, 3.158], [0.453, 4.411, 7.488], [9.467, 7.511, 0.282], [5.28, 2.406, 6.975], [3.27, 5.889, 3.219], [0.393, 6.006, 2.923], [6.267, 0.189, 10.258], [8.328, 10.157, 1.658], [7.677, 4.368, 6.691], [2.417, 2.427, 5.939], [5.905, 7.037, 2.491], [0.87, 6.874, 5.349], [3.946, 0.287, 8.555], [1.061, 7.289, 7.821], [6.14, 4.006, 1.84], [9.823, 0.664, 4.104], [5.395, 0.333, 2.909], [8.557, 1.988, 6.732], [6.561, 7.697, 9.952], [4.73, 3.085, 4.047], [1.752, 9.781, 5.635], [3.143, 3.951, 1.137], [4.048, 7.586, 8.011], [8.097, 6.844, 4.796], [2.986, 3.062, 8.597], [8.539, 1.519, 9.542]], "Ta": [[8.447, 4.724, 9.79], [1.945, 6.776, 0.127], [4.667, 8.371, 4.911]]}}, "run_times": ["a learned potential's quench at 7 K/ps in LAMMPS, 4 melts to a run, 4 runs (398 to 401 atoms): 3,224 to 5,412 s each on 4 vCPUs (AMD EPYC, Intel Xeon).", "a learned potential's quench of 6 small cells in LAMMPS (81 atoms): 264 s on 4 vCPUs (AMD EPYC).", "r²SCAN relaxation, 6 runs (76 to 84 atoms): 23 to 86 s each on 16 vCPUs (AMD EPYC, Intel Xeon).", "r²SCAN single point, 6 runs (76 to 84 atoms): 5 to 22 s each on 16 vCPUs (AMD EPYC, Intel Xeon).", "HSE06 single point, 6 runs (76 to 84 atoms): 10 to 24 s each on 16 vCPUs (AMD EPYC, Intel Xeon)."]}